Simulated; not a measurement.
{"formula": "NiGe4", "space_group": "P4/mmm", "property": "Bader charges", "method": {"name": "r²SCAN+rVV10, with Bader's analysis of the density", "program": "our DFT code", "known_error": "In our tests on over 100 crystals, our DFT code's and VASP's mean charges of an element differed by 0.01 e in the median, and by about 0.3 e at most, in perchlorates, where our DFT code's match a calculation with all the electrons."}, "notes": ["A Bader charge is not an oxidation state: in a salt it's usually smaller, and in an alloy it also counts how the atoms share the space.", "Our own script averages the atoms' charges, and gives any maximum of the density on a bond between two like atoms of a non-metal or metalloid to those atoms.", "Electrons between the atoms, as in an electride, count as an atom's unless the density has a maximum there."], "caution": "The crystal's structure or ground state is in some doubt; see the notes after the results.", "values": {"mean_charges_e": {"Ni": -0.23, "Ge": 0.06}, "mean_basin_volumes_Å3": {"Ni": 12.1, "Ge": 18.1}}, "structure": {"cell": {"a": 3.936, "c": 5.459}, "sites": [["Ni", "1a", 0, 0, 0], ["Ge", "4i", 0, 0.5, 0.2665]], "relaxed_in": "r²SCAN+rVV10", "starting_structure": "a guess, made by putting other elements into a structure that a learned potential had relaxed, and scaling its cell"}, "ground_state": {"method": "r²SCAN+rVV10", "program": "our DFT code", "energy_above_hull_meV_per_atom": 186, "magnetic_order": "none"}, "notes_on_the_results": {"notes": ["The remaining notes are on the crystal's structure and ground state.", "The crystal's relaxation moved far from the starting structure.", "The crystal's relaxation began in space group P4/nbm with 10 atoms in the primitive cell, and ended within 0.03 Å of the higher symmetry of space group P4/mmm."]}, "run_times": {"this_property": ["Our DFT code, r²SCAN+rVV10 single point with Bader charges (5 atoms, 972 k-points): 14 s on 4 vCPUs (AMD EPYC)."]}}